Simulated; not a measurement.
{"material": "Pm-3m SrTiO₃(110) on P2₁/c Ca₃WO₆(010)", "family": "junctions of semiconductors and insulators", "design": {"substrate": "Ca3WO6", "film": "SrTiO3", "fit": 1}, "method": "One abrupt interface between two stoichiometric slabs in vacuum, at 0 K, with the film strained to the substrate. Indices are on the axes of each space group's standard setting. Each crystal was relaxed beforehand in r²SCAN+rVV10 in VASP. The learned potential PET-MAD ranked its faces and endings, and with D3 chose the arrangement, and but for magnetic metals and some other magnets set the film's thinning and inner displacements and each slab's far face, which DFT holds as they are. r²SCAN+rVV10 in our DFT code (PAW, 480 eV, dipole correction) relaxed up to 6 Å on each side of the interface, and the same atoms of each slab alone, for up to three pairs of endings. The values are those of the pair with the highest work of separation less the cost of its two cuts, which is the potential's less what the bare slabs gain in DFT. Band edges are those of the unstrained bulk crystals in HSE06, plus any spin–orbit shift from r²SCAN in VASP, lined up by the atoms' potentials in each slab's middle, and followed to the interface along any field there.", "check_against_measurements": {"summary": "The valence offsets were compared with published measurements on 103 pairs, whatever face was measured, and the conduction offsets on 40, many of them derived from measured gaps. They were 0.91 and 0.93 eV off (root mean square). Half of the valence offsets were within 0.38 eV, but 19 missed by over 1 eV, and the worst by 3.9 eV. Sorted afterwards, those with a face that is said to be made neutral by a partly filled plane, or with a warning of a field, did no better than predicting no change, and those with a gap of over 6 eV were about 1.2 eV off. The work and the dipole are unchecked. About a fifth of the library was added after this comparison: most of its magnets, ordered alloys and semimetals, every crystal of over 24 atoms, and those with Pr, Nd or a noble gas.", "properties": {"valence offset": {"bar": "missed, with a mean error in a change of 0.92 eV, against a bar of 0.35 and 1.76 for predicting no change", "least_change_taken_as_resolved": "0.95 eV"}, "conduction offset": {"bar": "missed, with a mean error in a change of 0.70 eV, against a bar of 0.35 and 1.42 for predicting no change", "least_change_taken_as_resolved": "0.95 eV"}}}, "warnings": ["Nothing tests how far the two crystals would react in time, or whether this interface could be grown. Other faces, endings or oxygen contents can give very different values."], "caution": "Some of these results are doubtful; see the notes after them.", "substrate": {"formula": "Ca3WO6", "space_group": "P2_1/c", "lattice_lengths_A": [5.518, 5.811, 9.664], "face": "(010)", "cells_in_the_ending": 1, "outer_planes_before_relaxing": "O₂, CaO at 1.0 Å, CaW at 1.3 Å, CaO at 1.6 Å", "on_the_relaxed_bare_face": "each element's outermost atom lies at a depth of 0.0 Å for O, 0.7 Å for Ca and 1.2 Å for W", "hse06_gap_eV": 4.62, "r2scan_rvv10_gap_without_spin_orbit_coupling_eV": 3.63, "spin_orbit_coupling_included": true, "bare_ionisation_energy_eV": 7.36, "bare_electron_affinity_eV": 2.74}, "film": {"formula": "SrTiO3", "space_group": "Pm-3m", "lattice_lengths_A": [3.902, 3.902, 3.902], "face": "(110)", "cells_in_the_ending": 1, "outer_planes_before_relaxing": "O, SrTiO at 1.4 Å, O₂ at 2.8 Å (the cut goes through a plane of O₂, and leaves it partly filled, with O)", "on_the_relaxed_bare_face": "each element's outermost atom lies at a depth of 0.0 Å for O, 1.0 Å for Sr and 1.1 Å for Ti", "note": "The lattice lengths are the unstrained crystal's, and the bare levels the strained film's.", "hse06_gap_eV": 3.34, "r2scan_rvv10_gap_without_spin_orbit_coupling_eV": 2.27, "spin_orbit_coupling_included": true, "bare_ionisation_energy_eV": 7.06, "bare_electron_affinity_eV": 3.73}, "fit": "2 cells of SrTiO₃(110) on 1 of Ca₃WO₆(010), with [1-10] along [100], in 44.0 Å² and 140 atoms; the film is strained by +2.1% and −0.1% in the plane and −0.5% along its normal", "values": {"valence_offset_eV": 0.57, "conduction_offset_eV": -0.72, "work_of_separation_J_per_m2": 2.56, "shortest_distance_across_A": 1.85, "interface_dipole_eV": 0.27, "alignment": "straddling (type I), with the lower conduction edge in SrTiO₃ and the higher valence edge in SrTiO₃"}, "standard_errors": {}, "definitions": {"valence_offset_eV": "The film's valence edge less the substrate's.", "conduction_offset_eV": "The film's conduction edge less the substrate's.", "work_of_separation_J_per_m2": "The energy to part the interface into two relaxed slabs, with the film still strained.", "shortest_distance_across_A": "The shortest distance between an atom of the substrate and one of the film.", "interface_dipole_eV": "How far joining raises the film's levels against the substrate's, from where a common vacuum level puts them."}, "search": ["the learned potential PET-MAD, with D3's dispersion, relaxed 32 placings of 2 pairs of endings, and has a work of separation of 2.61 J/m² for this one", "Ca₃WO₆ ends, before relaxing and in one cell of its face, in O₂, CaO at 1.0 Å, CaW at 1.3 Å, CaO at 1.6 Å", "SrTiO₃ ends, before relaxing and in one cell of its face, in O, SrTiO at 1.4 Å, O₂ at 2.8 Å (the cut goes through a plane of O₂, and leaves it partly filled, with O)"], "other_endings": ["in the same DFT with Ca₃WO₆ ending in O, O at 0.6 Å, CaO at 1.3 Å, CaW at 1.6 Å (the cut goes through a plane of O₂, and leaves it partly filled, with O), which ranks 0.86 J/m² behind: valence offset +0.89 eV, conduction offset −0.40 eV, dipole +0.53 eV and work of separation 1.73 J/m², with a bare ionisation energy of 7.42 eV for Ca₃WO₆ and Ti–O nearest across (its joined cell's furthest atom, of O, moved 0.85 Å)"], "bonding": "shortest distance across 1.85 Å (Ti–O, the film's atom first); contacts within 1.17 times their covalent radii and 0.7 Å of both atoms' shortest: Ti–O 4.5 per nm² at 1.85–2.13 Å, O–W 2.3 per nm² at 1.97 Å, O–Ca 9.1 per nm² at 2.18–2.51 Å, Sr–O 4.5 per nm² at 2.61–2.75 Å", "structure": {"cell_A": [[5.518, 0.0, 0.0], [-0.049, 7.967, 0.0], [0.0, 0.0, 51.84]], "symbols": "O O Ca O Ca W O Ca O O O O Ca O Ca W O Ca O O O O Ca O Ca W O Ca O O O O Ca O Ca W O Ca O O O O Ca O Ca W O Ca O O O O Ca O Ca W O Ca O O O O Ca O Ca W O Ca O O O Sr Ti O O O Sr Ti O O O Sr Ti O O O Sr Ti O O O Sr Ti O O O Sr Ti O O O Sr Ti O O O Sr Ti O O O Sr Ti O O O Sr Ti O O O Sr Ti O O O Sr Ti O O O Sr Ti O O O Sr Ti O O", "substrate_atoms": 70, "positions_from_the_learned_potential_A": [[0.61, 3.94, 6.6], [1.23, 0.2, 6.69], [0.15, 5.95, 7.33], [3.31, 1.77, 7.14], [2.67, 3.96, 7.28], [2.68, 0.15, 7.79], [2.41, 6.21, 7.77], [-0.0, 2.08, 7.59], [4.42, 7.69, 8.32], [4.51, 4.57, 8.88], [1.94, 0.57, 9.37], [1.61, 3.69, 9.4], [2.81, 5.79, 10.12], [4.9, 2.21, 10.02], [5.45, 0.04, 10.41], [-0.0, 3.99, 10.37], [0.58, 5.82, 10.69], [2.71, 2.2, 10.84], [3.95, 4.34, 11.48], [3.63, 7.4, 11.72], [0.9, 3.42, 12.02], [1.19, 0.4, 12.3], [5.39, 6.02, 12.97], [3.39, 1.79, 13.01], [2.73, 3.98, 13.32], [2.76, 0.0, 13.32], [2.08, 6.17, 13.63], [0.08, 1.94, 13.67], [4.28, 7.56, 14.33], [4.57, 4.55, 14.62], [1.84, 0.57, 14.92], [1.55, 3.58, 15.21], [2.81, 5.93, 15.88], [4.87, 2.19, 15.91], [0.0, 0.0, 16.22], [-0.02, 3.98, 16.22], [0.6, 5.78, 16.54], [2.65, 2.04, 16.57], [3.92, 4.39, 17.24], [3.63, 7.4, 17.53], [0.9, 3.42, 17.83], [1.19, 0.4, 18.11], [5.39, 6.02, 18.78], [3.39, 1.79, 18.82], [2.73, 3.98, 19.13], [2.76, 0.0, 19.13], [2.08, 6.17, 19.44], [0.08, 1.94, 19.48], [4.28, 7.56, 20.15], [4.57, 4.55, 20.43], [1.85, 0.55, 20.75], [1.53, 3.57, 21.0], [2.81, 5.93, 21.68], [4.85, 2.17, 21.71], [-0.04, 7.94, 22.03], [5.48, 3.98, 22.03], [0.6, 5.75, 22.42], [2.64, 2.05, 22.36], [3.88, 4.36, 23.0], [3.7, 7.39, 23.39], [0.86, 3.36, 23.6], [1.25, 0.44, 23.86], [5.37, 5.97, 24.77], [3.34, 1.78, 24.73], [2.68, 3.99, 24.83], [2.69, 7.94, 24.9], [2.14, 6.15, 25.17], [0.07, 1.99, 25.31], [4.26, 7.66, 26.11], [4.41, 4.29, 26.19], [1.67, 0.01, 45.24], [2.8, 5.98, 44.18], [0.28, 0.0, 44.19], [5.37, 5.98, 44.27], [3.95, 0.01, 42.98], [1.21, 0.0, 42.65], [0.03, 5.97, 41.41], [2.8, 7.96, 41.46], [2.75, 5.98, 41.45], [1.42, 0.0, 40.08], [4.18, 0.0, 40.08], [2.76, 5.98, 38.71], [0.04, 0.0, 38.71], [0.0, 5.98, 38.71], [4.18, 0.0, 37.33], [1.42, 0.0, 37.33], [0.0, 5.98, 35.96], [2.8, 0.0, 35.96], [2.76, 5.98, 35.96], [1.42, 0.0, 34.59], [4.18, 0.0, 34.59], [2.76, 5.98, 33.21], [0.04, 0.0, 33.21], [0.0, 5.98, 33.21], [4.18, 7.92, 31.78], [1.48, 0.02, 31.88], [-0.02, 5.97, 30.46], [2.78, 0.06, 30.5], [2.66, 5.97, 30.48], [1.31, 0.14, 29.17], [4.03, 7.81, 28.98], [2.79, 5.96, 27.68], [0.02, 0.05, 27.79], [0.25, 6.0, 27.78], [1.6, 0.36, 26.46], [1.64, 3.99, 45.24], [2.82, 2.0, 44.18], [0.26, 3.99, 44.19], [5.39, 2.0, 44.27], [3.92, 3.99, 42.98], [1.19, 3.99, 42.65], [0.05, 1.99, 41.41], [2.83, 3.98, 41.46], [2.78, 2.0, 41.45], [1.39, 3.99, 40.08], [4.15, 3.99, 40.08], [2.79, 2.0, 38.71], [0.01, 3.99, 38.71], [0.03, 2.0, 38.71], [4.15, 3.99, 37.33], [1.39, 3.99, 37.33], [0.03, 2.0, 35.96], [2.77, 3.99, 35.96], [2.79, 2.0, 35.96], [1.39, 3.99, 34.59], [4.15, 3.99, 34.59], [2.79, 2.0, 33.21], [0.01, 3.99, 33.21], [0.03, 2.0, 33.21], [4.21, 4.01, 31.81], [1.46, 3.94, 31.92], [0.01, 2.08, 30.5], [2.74, 4.08, 30.45], [2.9, 1.94, 30.49], [1.31, 3.86, 29.25], [4.07, 4.08, 29.03], [2.76, 2.05, 27.9], [0.02, 4.12, 27.64], [5.25, 1.9, 27.69], [1.45, 3.64, 26.61]], "relaxed_positions_A": [[0.61, 3.94, 6.6], [1.23, 0.2, 6.69], [0.15, 5.95, 7.33], [3.31, 1.77, 7.14], [2.67, 3.96, 7.28], [2.68, 0.15, 7.79], [2.41, 6.21, 7.77], [-0.0, 2.08, 7.59], [4.42, 7.69, 8.32], [4.51, 4.57, 8.88], [1.94, 0.57, 9.37], [1.61, 3.69, 9.4], [2.81, 5.79, 10.12], [4.9, 2.21, 10.02], [5.45, 0.04, 10.41], [-0.0, 3.99, 10.37], [0.58, 5.82, 10.69], [2.71, 2.2, 10.84], [3.95, 4.34, 11.48], [3.63, 7.4, 11.72], [0.9, 3.42, 12.02], [1.19, 0.4, 12.3], [5.39, 6.02, 12.97], [3.39, 1.79, 13.01], [2.73, 3.98, 13.32], [2.76, 0.0, 13.32], [2.08, 6.17, 13.63], [0.08, 1.94, 13.67], [4.28, 7.56, 14.33], [4.57, 4.55, 14.62], [1.84, 0.57, 14.92], [1.55, 3.58, 15.21], [2.81, 5.93, 15.88], [4.87, 2.19, 15.91], [0.0, 0.0, 16.22], [-0.02, 3.98, 16.22], [0.6, 5.78, 16.54], [2.65, 2.04, 16.57], [3.92, 4.39, 17.24], [3.63, 7.4, 17.53], [0.9, 3.42, 17.83], [1.19, 0.4, 18.11], [5.39, 6.02, 18.78], [3.39, 1.79, 18.82], [2.73, 3.98, 19.13], [2.76, 0.0, 19.13], [2.08, 6.17, 19.44], [0.08, 1.94, 19.48], [4.28, 7.56, 20.15], [4.57, 4.55, 20.43], [1.84, 0.55, 20.74], [1.53, 3.58, 21.0], [2.8, 5.92, 21.69], [4.85, 2.16, 21.71], [-0.04, 7.94, 22.04], [5.48, 3.97, 22.04], [0.6, 5.75, 22.42], [2.65, 2.06, 22.36], [3.88, 4.35, 22.99], [3.69, 7.38, 23.39], [0.87, 3.34, 23.6], [1.24, 0.44, 23.86], [5.38, 5.98, 24.8], [3.35, 1.78, 24.73], [2.69, 3.99, 24.84], [2.68, 7.94, 24.9], [2.15, 6.15, 25.17], [0.06, 1.99, 25.32], [4.26, 7.67, 26.1], [4.41, 4.29, 26.19], [1.67, 0.01, 45.24], [2.81, 5.99, 44.19], [0.28, 0.01, 44.19], [5.37, 5.98, 44.28], [3.95, 0.01, 42.98], [1.22, 0.01, 42.65], [0.04, 5.98, 41.42], [2.81, 7.97, 41.47], [2.76, 5.99, 41.46], [1.42, 0.01, 40.09], [4.18, 0.01, 40.09], [2.77, 5.98, 38.71], [0.04, 0.01, 38.71], [0.01, 5.98, 38.71], [4.18, 0.01, 37.34], [1.42, 0.01, 37.34], [0.01, 5.98, 35.97], [2.8, 0.01, 35.97], [2.77, 5.98, 35.97], [1.42, 0.01, 34.59], [4.18, 0.01, 34.59], [2.77, 5.98, 33.22], [0.04, 0.01, 33.22], [0.01, 5.98, 33.22], [4.18, 7.92, 31.79], [1.47, 0.02, 31.89], [-0.01, 5.97, 30.47], [2.79, 0.06, 30.51], [2.66, 5.97, 30.49], [1.31, 0.13, 29.18], [4.03, 7.81, 28.98], [2.79, 5.96, 27.69], [0.03, 0.05, 27.8], [0.25, 6.0, 27.77], [1.6, 0.36, 26.46], [1.65, 3.99, 45.24], [2.83, 2.0, 44.19], [0.26, 3.99, 44.19], [5.4, 2.0, 44.28], [3.93, 4.0, 42.98], [1.19, 3.99, 42.65], [0.06, 1.99, 41.42], [2.83, 3.98, 41.47], [2.78, 2.0, 41.46], [1.4, 3.99, 40.09], [4.16, 3.99, 40.09], [2.79, 2.0, 38.71], [0.02, 3.99, 38.71], [0.03, 2.0, 38.71], [4.16, 3.99, 37.34], [1.4, 3.99, 37.34], [0.03, 2.0, 35.97], [2.78, 3.99, 35.97], [2.79, 2.0, 35.97], [1.4, 3.99, 34.59], [4.16, 3.99, 34.59], [2.79, 2.0, 33.22], [0.02, 3.99, 33.22], [0.03, 2.0, 33.22], [4.21, 4.02, 31.82], [1.46, 3.94, 31.92], [0.01, 2.08, 30.51], [2.75, 4.08, 30.46], [2.9, 1.95, 30.49], [1.32, 3.87, 29.25], [4.08, 4.08, 29.04], [2.76, 2.05, 27.91], [0.03, 4.11, 27.64], [5.25, 1.9, 27.7], [1.45, 3.62, 26.6]], "largest_force_eV_per_A": 0.037}, "notes_on_the_results": {"warnings": ["SrTiO₃'s bare levels, and so the dipole, are those of its partly filled plane, and may be far from a real surface's. So may the line-up, where the crystals hardly bond."]}, "run_times": ["structure search with the learned potential PET-MAD and D3 (140 atoms): 374 s on 16 vCPUs (AMD EPYC).", "r²SCAN+rVV10 potentials and edges of a bulk crystal in our DFT code, 2 runs (5 to 20 atoms): 4 to 10 s each on 16 vCPUs (AMD EPYC, Intel Xeon).", "HSE06 band edges of a bulk crystal in our DFT code (20 atoms): 14 s on 60 vCPUs (Intel Xeon).", "HSE06 band edges of a bulk crystal in our DFT code (5 atoms): 5 s on 16 vCPUs (Intel Xeon).", "r²SCAN+rVV10 relaxation of a slab in our DFT code, 5 runs (70 to 140 atoms): 49 to 678 s each on 16 vCPUs (AMD EPYC).", "r²SCAN+rVV10 single point of a slab in our DFT code, 5 runs (70 to 140 atoms): 45 to 239 s each on 16 vCPUs (AMD EPYC)."]}